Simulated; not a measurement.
{"material": "Ia-3 In₂O₃(100) on Fm-3m SnTe(100)", "family": "junctions of semiconductors and insulators", "design": {"substrate": "SnTe", "film": "In2O3", "fit": 1}, "method": "One abrupt interface between two stoichiometric slabs in vacuum, at 0 K, with the film strained to the substrate. Indices are on the axes of each space group's standard setting. Each crystal was relaxed beforehand in r²SCAN+rVV10 in VASP. The learned potential PET-MAD ranked its faces and endings, and with D3 chose the arrangement, and but for magnetic metals and some other magnets set the film's thinning and inner displacements and each slab's far face, which DFT holds as they are. r²SCAN+rVV10 in our DFT code (PAW, 480 eV, dipole correction) relaxed up to 6 Å on each side of the interface, and the same atoms of each slab alone, for up to three pairs of endings. The values are those of the pair with the highest work of separation less the cost of its two cuts, which is the potential's less what the bare slabs gain in DFT. A further search with PET-MAD and D3 then tried the pairs of endings for which the first had kept no abrupt placing, and kept the lowest abrupt one or, failing that, the lowest that reacts. Its best pair of endings was relaxed in the same way, with its next if that was within 0.5 J/m², unless the potential put them over 1.5 J/m² behind the first search's best. They're ranked against single points of the first search's leading pair on that build, whose relaxed bare substrate they use where they share it. In that ranking the cuts' costs are from the bare slabs' DFT energies, with the potential's allowance for one face of a slab having relaxed more than the other. Any lead of under 0.4 J/m² then counts as a tie. Band edges are those of the unstrained bulk crystals in HSE06, plus any spin–orbit shift, lined up by the atoms' potentials in each slab's middle, and followed to the interface along any field there. The spin–orbit shifts of SnTe are HSE06's own, on that build. They're how far the whole zone's edges move, against the mean potential, when the coupling is turned on. The spin–orbit shifts of In₂O₃ are from r²SCAN in VASP.", "check_against_measurements": {"summary": "The valence offsets were compared with published measurements on 103 pairs, whatever face was measured, and the conduction offsets on 40, many of them derived from measured gaps. They were 0.91 and 0.93 eV off (root mean square). Half of the valence offsets were within 0.38 eV, but 19 missed by over 1 eV, and the worst by 3.9 eV. Sorted afterwards, those with a face that is said to be made neutral by a partly filled plane, or with a warning of a field, did no better than predicting no change, and those with a gap of over 6 eV were about 1.2 eV off. The work and the dipole are unchecked. About a fifth of the library was added after this comparison: most of its magnets, ordered alloys and semimetals, every crystal of over 24 atoms, and those with Pr, Nd or a noble gas.", "properties": {"valence offset": {"bar": "missed, with a mean error in a change of 0.92 eV, against a bar of 0.35 and 1.76 for predicting no change", "least_change_taken_as_resolved": "0.95 eV"}, "conduction offset": {"bar": "missed, with a mean error in a change of 0.70 eV, against a bar of 0.35 and 1.42 for predicting no change", "least_change_taken_as_resolved": "0.95 eV"}}}, "known_limit": "Our DFT code often warns that a k-mesh, which is shifted off Γ, lacks the crystal's symmetry. For 107 bulk crystals with that warning, the HSE06 gaps were within 0.1 eV of VASP's. Its effect on the slabs is untested.", "warnings": ["Only those faces of In₂O₃ that have small cells were tried, so it may have one of lower energy.", "Nothing tests how far the two crystals would react in time, or whether this interface could be grown. Other faces, endings or oxygen contents can give very different values."], "caution": "Some of these results are doubtful; see the notes after them.", "substrate": {"formula": "SnTe", "space_group": "Fm-3m", "lattice_lengths_A": [6.337, 6.337, 6.337], "face": "(100)", "cells_in_the_ending": 1, "outer_planes_before_relaxing": "SnTe, SnTe at 3.2 Å", "on_the_relaxed_bare_face": "each element's outermost atom lies at a depth of 0.0 Å for Te and 0.1 Å for Sn", "hse06_gap_eV": null, "r2scan_rvv10_gap_without_spin_orbit_coupling_eV": 0.06, "spin_orbit_coupling_included": true, "bare_ionisation_energy_eV": null, "bare_electron_affinity_eV": null}, "film": {"formula": "In2O3", "space_group": "Ia-3", "lattice_lengths_A": [10.15, 10.15, 10.15], "face": "(100)", "cells_in_the_ending": 1, "outer_planes_before_relaxing": "O, In₂ at 1.2 Å, In₂ at 1.5 Å, O₇ at 2.4 Å (the cut goes through a plane of O₈, and leaves it partly filled, with O)", "on_the_relaxed_bare_face": "each element's outermost atom lies at a depth of 0.0 Å for O and 1.2 Å for In", "note": "The lattice lengths are the unstrained crystal's, and the bare levels the strained film's.", "hse06_gap_eV": 2.6, "r2scan_rvv10_gap_without_spin_orbit_coupling_eV": 1.63, "spin_orbit_coupling_included": true, "bare_ionisation_energy_eV": null, "bare_electron_affinity_eV": null}, "fit": "1 cell of In₂O₃(100) on 5 of SnTe(100), with [010] along [01-3], in 100.4 Å² and 230 atoms; the film is strained by −1.3% and −1.3% in the plane and +1.3% along its normal", "values": {"valence_offset_eV": null, "conduction_offset_eV": null, "work_of_separation_J_per_m2": null, "shortest_distance_across_A": 2.03, "interface_dipole_eV": null, "alignment": null}, "standard_errors": {"valence_offset_eV": null, "conduction_offset_eV": null, "interface_dipole_eV": null}, "definitions": {"valence_offset_eV": "The film's valence edge less the substrate's.", "conduction_offset_eV": "The film's conduction edge less the substrate's.", "work_of_separation_J_per_m2": "The energy to part the interface into two relaxed slabs, with the film still strained.", "shortest_distance_across_A": "The shortest distance between an atom of the substrate and one of the film.", "interface_dipole_eV": "How far joining raises the film's levels against the substrate's, from where a common vacuum level puts them.", "standard_errors": "Rough allowances for tied endings, a field in a slab, charge in r²SCAN's bands or a semimetal's gap on the k-mesh. They aren't statistical, and leave out the method's own error."}, "search": ["SnTe ends, before relaxing and in one cell of its face, in SnTe, SnTe at 3.2 Å", "In₂O₃ ends, before relaxing and in one cell of its face, in O, In₂ at 1.2 Å, In₂ at 1.5 Å, O₇ at 2.4 Å (the cut goes through a plane of O₈, and leaves it partly filled, with O)"], "other_endings": null, "bonding": "shortest distance across 2.03 Å (O–Sn, the film's atom first); contacts within 1.17 times their covalent radii and 0.7 Å of both atoms' shortest: O–Sn 6.0 per nm² at 2.03–2.25 Å, In–Te 5.0 per nm² at 2.79–2.98 Å, In–Sn 1.0 per nm² at 3.21 Å", "structure": {"cell_A": [[4.481, 8.962, 0.0], [-8.962, 4.481, 0.0], [0.0, 0.0, 56.0]], "symbols": "Sn Te Sn Te Sn Te Sn Te Sn Te Sn Te Sn Te Sn Te Sn Te Sn Te Sn Te Sn Te Sn Te Sn Te Sn Te Sn Te Sn Te Sn Te Sn Te Sn Te Sn Te Sn Te Sn Te Sn Te Sn Te Sn Te Sn Te Sn Te Sn Te Sn Te Sn Te Sn Te Sn Te Sn Te Sn Te O In In In In O O O O O O O O O O O In In In In In In In In O O O O O O O O O O O O In In In In In In In In O O O O O O O O O O O O In In In In In In In In O O O O O O O O O O O O In In In In In In In In O O O O O O O O O O O O In In In In In In In In O O O O O O O O O O O O In In In In In In In In O O O O O O O O O O O O In In In In In In In In O O O O O O O O O O O In In In In O", "substrate_atoms": 70, "positions_from_the_learned_potential_A": [[-4.48, 4.5, 6.68], [-2.25, 6.71, 6.58], [-2.25, 6.73, 9.6], [-4.5, 4.47, 9.67], [-4.48, 4.48, 12.9], [-2.24, 6.72, 12.9], [-2.24, 6.72, 16.07], [-4.48, 4.48, 16.07], [-4.48, 4.48, 19.24], [-2.24, 6.72, 19.24], [-2.19, 6.79, 22.27], [-4.47, 4.46, 22.33], [-4.91, 5.1, 27.55], [-2.46, 6.64, 25.31], [-4.48, 8.98, 6.68], [-2.25, 11.19, 6.58], [-2.25, 11.21, 9.6], [-4.5, 8.95, 9.67], [-4.48, 8.96, 12.9], [-2.24, 11.2, 12.9], [-2.24, 11.2, 16.07], [-4.48, 8.96, 16.07], [-4.48, 8.96, 19.24], [-2.24, 11.2, 19.24], [-2.2, 11.34, 22.38], [-4.49, 8.95, 22.33], [-4.35, 9.16, 25.23], [-2.22, 11.38, 25.52], [-0.0, 0.02, 6.68], [-6.73, 6.71, 6.58], [-6.73, 6.73, 9.6], [4.47, 8.95, 9.67], [0.0, 0.0, 12.9], [-6.72, 6.72, 12.9], [-6.72, 6.72, 16.07], [0.0, 0.0, 16.07], [0.0, 0.0, 19.24], [-6.72, 6.72, 19.24], [-6.62, 6.67, 22.57], [-4.48, 13.43, 22.35], [-8.39, 4.5, 27.76], [-6.67, 7.07, 25.96], [-0.0, 4.5, 6.68], [2.23, 6.71, 6.58], [2.23, 6.73, 9.6], [-0.02, 4.47, 9.67], [0.0, 4.48, 12.9], [2.24, 6.72, 12.9], [2.24, 6.72, 16.07], [0.0, 4.48, 16.07], [0.0, 4.48, 19.24], [2.24, 6.72, 19.24], [2.29, 6.86, 22.41], [0.0, 4.48, 22.48], [-0.04, 4.83, 25.37], [2.26, 6.81, 25.58], [-0.0, 8.98, 6.68], [-2.25, 2.23, 6.58], [-2.25, 2.24, 9.6], [-0.02, 8.95, 9.67], [0.0, 8.96, 12.9], [-2.24, 2.24, 12.9], [-2.24, 2.24, 16.07], [0.0, 8.96, 16.07], [0.0, 8.96, 19.24], [-2.24, 2.24, 19.24], [-2.16, 2.3, 22.88], [-0.02, 8.93, 22.25], [-0.12, 9.23, 25.63], [-2.24, 2.29, 25.9], [0.95, 9.64, 49.42], [-8.28, 4.41, 48.0], [-3.73, 2.27, 48.22], [-5.08, 5.86, 47.69], [1.26, 8.22, 47.97], [-5.13, 3.78, 47.8], [-0.58, 7.45, 47.17], [3.29, 9.12, 47.4], [-5.56, 7.81, 47.27], [-3.42, 11.61, 47.07], [-2.25, 3.15, 47.1], [0.36, 4.06, 47.07], [2.11, 6.65, 46.91], [-3.37, 6.23, 46.66], [0.8, 9.86, 46.55], [-6.98, 5.44, 46.79], [-1.77, 1.49, 45.77], [0.31, 5.84, 46.03], [-4.14, 7.98, 45.71], [-6.34, 3.48, 45.81], [-7.32, 7.45, 45.93], [-0.75, 8.83, 45.63], [-2.97, 4.45, 45.67], [-5.2, 11.65, 45.78], [-1.39, 5.33, 44.73], [-4.77, 9.84, 44.81], [0.1, 1.91, 44.81], [-1.18, 10.71, 44.78], [-5.64, 7.18, 44.44], [-4.84, 4.38, 44.55], [2.89, 8.67, 44.48], [0.23, 7.47, 44.37], [-3.46, 12.27, 44.38], [1.2, 4.49, 44.39], [-2.51, 2.84, 44.25], [-2.49, 8.34, 44.45], [-2.97, 10.32, 43.56], [-0.59, 3.63, 43.56], [-1.5, 6.8, 43.2], [-4.34, 2.61, 43.22], [0.12, 0.39, 43.25], [-6.04, 9.02, 43.21], [1.57, 8.07, 42.88], [-5.19, 5.81, 42.9], [2.02, 6.08, 42.1], [-7.05, 5.01, 42.1], [-3.3, 6.63, 42.1], [1.07, 10.05, 42.1], [-0.33, 2.18, 42.02], [-1.06, 4.99, 42.02], [-4.28, 9.76, 42.02], [-1.6, 10.85, 42.02], [-4.44, 4.13, 41.66], [3.34, 8.49, 41.66], [-5.92, 7.52, 41.66], [-0.25, 7.64, 41.66], [-4.06, 8.06, 40.66], [-6.3, 3.58, 40.66], [-1.82, 1.34, 40.66], [0.43, 5.82, 40.66], [-0.54, 9.49, 40.66], [-7.57, 6.64, 40.66], [-5.33, 11.12, 40.66], [-2.78, 5.01, 40.66], [-3.68, 12.0, 39.66], [-2.5, 3.16, 39.66], [-2.2, 8.61, 39.66], [1.1, 4.01, 39.66], [1.18, 9.47, 39.31], [1.91, 6.66, 39.31], [-3.84, 6.37, 39.31], [-6.52, 5.28, 39.31], [-1.17, 5.57, 39.23], [-1.06, 11.11, 39.23], [-4.81, 9.49, 39.23], [-0.22, 1.6, 39.23], [-0.7, 3.58, 38.43], [-2.94, 10.31, 38.43], [-8.24, 4.56, 38.09], [2.36, 4.85, 38.09], [-2.12, 7.09, 38.09], [-3.76, 2.31, 38.09], [-5.18, 5.82, 37.75], [1.55, 8.07, 37.75], [-4.7, 3.84, 36.95], [-0.33, 7.26, 36.95], [3.42, 8.87, 36.95], [-5.65, 7.81, 36.95], [-2.57, 8.9, 36.87], [-3.3, 11.71, 36.87], [-2.04, 3.04, 36.87], [0.64, 4.13, 36.87], [2.29, 6.37, 36.52], [-3.38, 6.25, 36.52], [0.81, 9.76, 36.52], [-6.98, 5.4, 36.52], [-1.82, 1.34, 35.52], [0.42, 5.82, 35.52], [-4.06, 8.06, 35.52], [-6.3, 3.58, 35.52], [-7.27, 7.25, 35.52], [-0.85, 8.88, 35.52], [-3.09, 4.4, 35.52], [-5.02, 11.73, 35.52], [-1.44, 5.28, 34.52], [-4.74, 9.88, 34.52], [0.05, 1.89, 34.52], [-1.14, 10.73, 34.52], [-5.54, 7.22, 34.16], [-4.81, 4.42, 34.16], [2.88, 8.61, 34.16], [0.21, 7.52, 34.16], [-3.41, 12.29, 34.08], [1.18, 4.39, 34.08], [-2.57, 2.77, 34.08], [-2.46, 8.32, 34.08], [-2.97, 10.29, 33.33], [-0.68, 3.6, 33.33], [-1.51, 6.8, 32.95], [-4.37, 2.62, 32.99], [0.16, 0.38, 32.98], [-6.0, 9.03, 32.97], [1.56, 8.03, 32.63], [-5.17, 5.82, 32.63], [2.04, 6.08, 31.84], [-7.04, 5.01, 31.76], [-3.31, 6.62, 31.79], [1.04, 10.03, 31.75], [-0.22, 2.22, 31.77], [-1.01, 5.0, 31.74], [-4.3, 9.76, 31.69], [-1.63, 10.87, 31.83], [-4.43, 4.13, 31.4], [3.36, 8.52, 31.37], [-5.96, 7.52, 31.34], [-0.22, 7.64, 31.35], [-4.15, 8.03, 30.36], [-6.28, 3.54, 30.42], [-1.76, 1.45, 30.56], [0.49, 5.79, 30.38], [-0.65, 9.51, 30.51], [-7.54, 6.6, 30.33], [-5.3, 11.13, 30.37], [-2.75, 4.96, 30.44], [-3.64, 11.94, 29.29], [-2.4, 3.12, 29.51], [-2.28, 8.55, 29.59], [1.04, 3.89, 29.18], [1.98, 6.58, 29.09], [-3.82, 6.28, 28.95], [-6.56, 5.17, 28.9], [-1.11, 5.52, 28.93], [-0.93, 11.09, 29.15], [-4.65, 9.38, 28.71], [-0.26, 1.43, 29.04], [-0.84, 3.45, 28.15], [-2.62, 10.24, 28.19], [2.42, 4.92, 27.84], [-1.97, 7.13, 28.01], [-0.96, 8.86, 27.44]], "relaxed_positions_A": [[-4.48, 4.5, 6.68], [-2.25, 6.71, 6.58], [-2.25, 6.73, 9.6], [-4.5, 4.47, 9.67], [-4.48, 4.48, 12.9], [-2.24, 6.72, 12.9], [-2.24, 6.72, 16.07], [-4.48, 4.48, 16.07], [-4.48, 4.48, 19.24], [-2.24, 6.72, 19.24], [-2.17, 6.82, 22.27], [-4.48, 4.48, 22.37], [-4.9, 5.12, 27.53], [-2.57, 6.55, 25.33], [-4.48, 8.98, 6.68], [-2.25, 11.19, 6.58], [-2.25, 11.21, 9.6], [-4.5, 8.95, 9.67], [-4.48, 8.96, 12.9], [-2.24, 11.2, 12.9], [-2.24, 11.2, 16.07], [-4.48, 8.96, 16.07], [-4.48, 8.96, 19.24], [-2.24, 11.2, 19.24], [-2.16, 11.34, 22.33], [-4.51, 8.98, 22.34], [-4.38, 9.13, 25.25], [-2.26, 11.34, 25.55], [0.0, 0.02, 6.68], [-6.73, 6.71, 6.58], [-6.73, 6.73, 9.6], [4.47, 8.95, 9.67], [0.0, 0.0, 12.9], [-6.72, 6.72, 12.9], [-6.72, 6.72, 16.07], [0.0, 0.0, 16.07], [0.0, 0.0, 19.24], [-6.72, 6.72, 19.24], [-6.62, 6.66, 22.46], [-4.49, 13.48, 22.4], [-8.37, 4.51, 27.76], [-6.7, 7.06, 26.01], [0.0, 4.5, 6.68], [2.23, 6.71, 6.58], [2.23, 6.73, 9.6], [-0.02, 4.47, 9.67], [0.0, 4.48, 12.9], [2.24, 6.72, 12.9], [2.24, 6.72, 16.07], [0.0, 4.48, 16.07], [0.0, 4.48, 19.24], [2.24, 6.72, 19.24], [2.31, 6.88, 22.42], [-0.02, 4.48, 22.46], [-0.03, 4.89, 25.37], [2.21, 6.85, 25.61], [0.0, 8.98, 6.68], [-2.25, 2.23, 6.58], [-2.25, 2.24, 9.6], [-0.02, 8.95, 9.67], [0.0, 8.96, 12.9], [-2.24, 2.24, 12.9], [-2.24, 2.24, 16.07], [0.0, 8.96, 16.07], [0.0, 8.96, 19.24], [-2.24, 2.24, 19.24], [-2.16, 2.29, 22.85], [-0.02, 8.98, 22.26], [-0.07, 9.25, 25.66], [-2.24, 2.2, 25.92], [0.96, 9.63, 49.42], [-8.28, 4.4, 47.99], [-3.73, 2.26, 48.22], [-5.08, 5.85, 47.69], [1.26, 8.21, 47.96], [-5.13, 3.77, 47.8], [-0.57, 7.44, 47.16], [3.3, 9.1, 47.4], [-5.56, 7.8, 47.27], [-3.41, 11.6, 47.07], [-2.24, 3.13, 47.1], [0.36, 4.05, 47.06], [2.12, 6.64, 46.9], [-3.37, 6.21, 46.65], [0.8, 9.85, 46.55], [-6.98, 5.42, 46.79], [-1.77, 1.47, 45.77], [0.31, 5.83, 46.02], [-4.14, 7.97, 45.71], [-6.34, 3.47, 45.81], [-7.32, 7.44, 45.92], [-0.75, 8.82, 45.63], [-2.97, 4.44, 45.67], [-5.19, 11.64, 45.78], [-1.39, 5.32, 44.72], [-4.77, 9.82, 44.81], [0.1, 1.9, 44.8], [-1.17, 10.7, 44.77], [-5.64, 7.16, 44.43], [-4.83, 4.37, 44.55], [2.89, 8.65, 44.48], [0.23, 7.45, 44.37], [-3.46, 12.25, 44.38], [1.2, 4.48, 44.39], [-2.51, 2.82, 44.25], [-2.49, 8.32, 44.44], [-2.97, 10.31, 43.55], [-0.59, 3.61, 43.55], [-1.49, 6.79, 43.2], [-4.34, 2.6, 43.21], [0.13, 0.38, 43.24], [-6.04, 9.01, 43.21], [1.57, 8.05, 42.88], [-5.19, 5.79, 42.89], [2.02, 6.07, 42.09], [-7.05, 5.0, 42.09], [-3.3, 6.62, 42.09], [1.07, 10.04, 42.09], [-0.32, 2.17, 42.01], [-1.06, 4.97, 42.01], [-4.27, 9.74, 42.01], [-1.59, 10.84, 42.01], [-4.43, 4.11, 41.66], [3.35, 8.47, 41.66], [-5.91, 7.51, 41.66], [-0.25, 7.63, 41.66], [-4.05, 8.05, 40.66], [-6.29, 3.57, 40.66], [-1.81, 1.33, 40.66], [0.43, 5.81, 40.66], [-0.54, 9.48, 40.66], [-7.57, 6.63, 40.66], [-5.32, 11.11, 40.66], [-2.78, 5.0, 40.66], [-3.67, 11.99, 39.66], [-2.49, 3.15, 39.66], [-2.19, 8.59, 39.66], [1.11, 3.99, 39.66], [1.18, 9.45, 39.3], [1.92, 6.65, 39.3], [-3.83, 6.36, 39.3], [-6.51, 5.26, 39.3], [-1.17, 5.56, 39.22], [-1.06, 11.1, 39.22], [-4.81, 9.48, 39.22], [-0.22, 1.59, 39.22], [-0.69, 3.57, 38.43], [-2.93, 10.29, 38.43], [-8.23, 4.54, 38.08], [2.37, 4.84, 38.09], [-2.11, 7.08, 38.09], [-3.75, 2.3, 38.08], [-5.17, 5.81, 37.74], [1.55, 8.05, 37.74], [-4.7, 3.83, 36.95], [-0.33, 7.24, 36.95], [3.42, 8.86, 36.95], [-5.65, 7.8, 36.95], [-2.57, 8.89, 36.87], [-3.3, 11.69, 36.87], [-2.03, 3.02, 36.87], [0.65, 4.12, 36.87], [2.29, 6.35, 36.51], [-3.37, 6.23, 36.51], [0.81, 9.75, 36.51], [-6.97, 5.39, 36.51], [-1.81, 1.33, 35.51], [0.43, 5.81, 35.51], [-4.05, 8.05, 35.51], [-6.29, 3.57, 35.51], [-7.26, 7.24, 35.51], [-0.84, 8.87, 35.51], [-3.08, 4.39, 35.51], [-5.02, 11.72, 35.51], [-1.43, 5.27, 34.51], [-4.73, 9.87, 34.52], [0.05, 1.87, 34.52], [-1.13, 10.71, 34.52], [-5.54, 7.21, 34.16], [-4.81, 4.41, 34.16], [2.89, 8.6, 34.16], [0.21, 7.5, 34.16], [-3.41, 12.28, 34.08], [1.18, 4.38, 34.08], [-2.57, 2.76, 34.08], [-2.46, 8.31, 34.08], [-2.96, 10.28, 33.31], [-0.68, 3.59, 33.31], [-1.51, 6.79, 32.93], [-4.36, 2.61, 32.97], [0.16, 0.36, 32.96], [-5.99, 9.02, 32.95], [1.57, 8.02, 32.61], [-5.17, 5.81, 32.61], [2.03, 6.06, 31.84], [-7.04, 4.99, 31.77], [-3.31, 6.61, 31.79], [1.06, 10.02, 31.75], [-0.23, 2.21, 31.78], [-1.01, 5.0, 31.74], [-4.3, 9.74, 31.7], [-1.61, 10.86, 31.82], [-4.42, 4.12, 31.4], [3.36, 8.5, 31.36], [-5.96, 7.5, 31.35], [-0.22, 7.64, 31.35], [-4.15, 8.02, 30.34], [-6.27, 3.54, 30.4], [-1.75, 1.44, 30.54], [0.48, 5.78, 30.36], [-0.63, 9.5, 30.48], [-7.55, 6.59, 30.32], [-5.3, 11.11, 30.33], [-2.75, 4.96, 30.41], [-3.62, 11.92, 29.3], [-2.37, 3.12, 29.52], [-2.29, 8.57, 29.57], [1.03, 3.91, 29.21], [1.96, 6.59, 29.09], [-3.83, 6.29, 28.96], [-6.55, 5.17, 28.92], [-1.12, 5.53, 28.94], [-0.91, 11.08, 29.15], [-4.69, 9.4, 28.76], [-0.25, 1.43, 29.05], [-0.84, 3.44, 28.12], [-2.6, 10.25, 28.18], [2.39, 4.93, 27.84], [-1.96, 7.14, 27.98], [-0.86, 8.84, 27.49]], "largest_force_eV_per_A": 0.017}, "notes_on_the_results": {"warnings": ["Over the whole zone, and with spin–orbit coupling, HSE06 leaves SnTe next to no gap, so it has no band edges to line up.", "The slab of In₂O₃ carries a field. The values are less sure for that.", "Alone, the slab of In₂O₃ has states deep in its gap, as a face that isn't fully reconstructed does. Its bare levels, the dipole and the work may therefore be far from a real surface's, and so may the line-up where the crystals hardly bond.", "The joined cell has rearranged, moving an atom of Sn in SnTe by 2.3 Å and an atom of O in In₂O₃ by 1.9 Å, and another search could end elsewhere.", "The comparison with measurements was made on an earlier build than this pair's runs, and wasn't repeated on theirs."], "why_null": "Values of bare_ionisation_energy_eV, bare_electron_affinity_eV, work_of_separation_J_per_m2, interface_dipole_eV, other_endings, hse06_gap_eV, valence_offset_eV, conduction_offset_eV and alignment that aren't known to be sound are left out."}, "run_times": ["structure search with the learned potential PET-MAD and D3 (230 atoms): 586 s on 16 vCPUs (Intel Xeon).", "r²SCAN+rVV10 potentials and edges of a bulk crystal in our DFT code, 2 runs (2 to 40 atoms): 4 to 42 s each on 16 vCPUs (AMD EPYC, Intel Xeon).", "HSE06 band edges of a bulk crystal in our DFT code (2 atoms): 4 s on 16 vCPUs (AMD EPYC).", "HSE06 band edges of a bulk crystal in our DFT code (40 atoms): 15 s on 60 vCPUs (AMD EPYC).", "r²SCAN+rVV10 relaxation of a slab in our DFT code, 3 runs (70 to 230 atoms): 67 to 703 s each on 16 vCPUs (AMD EPYC, Intel Xeon).", "r²SCAN+rVV10 single point of a slab in our DFT code, 3 runs (70 to 230 atoms): 41 to 201 s each on 16 vCPUs (AMD EPYC, Intel Xeon).", "structure search with the learned potential PET-MAD and D3 (230 atoms): 857 s on 16 vCPUs (AMD EPYC).", "r²SCAN+rVV10 single point of a slab in our DFT code, 4 runs (160 to 230 atoms): 71 to 223 s each on 16 vCPUs (AMD EPYC, Intel Xeon).", "r²SCAN+rVV10 single point of a slab in our DFT code (70 atoms): 308 s on 8 vCPUs (Intel Xeon).", "potentials and band edges of a bulk crystal in our DFT code, in r²SCAN+rVV10, 2 runs (2 to 40 atoms): 9 to 19 s each on 16 vCPUs (Intel Xeon).", "r²SCAN+rVV10 relaxation of a slab in our DFT code (230 atoms): 323 s on 32 vCPUs (AMD EPYC).", "r²SCAN+rVV10 relaxation of a slab in our DFT code (160 atoms): 151 s on 16 vCPUs (Intel Xeon).", "energies of bare slabs, with their faces cut and relaxed, in the learned potential PET-MAD with D3 (160 atoms): 198 s on 4 vCPUs (AMD EPYC).", "HSE06 band edges of SnTe, at listed points and over the zone, in our DFT code (2 atoms): 7 s on 16 vCPUs (AMD EPYC).", "HSE06 band edges of SnTe over the zone, without and with spin–orbit coupling, each started from r²SCAN, in our DFT code (2 atoms): 16 s on 16 vCPUs (Intel Xeon).", "HSE06 band edges of In₂O₃, at listed points and over the zone, in our DFT code (40 atoms): 23 s on 16 vCPUs (Intel Xeon)."]}